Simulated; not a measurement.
{"formula": "CdAsSe2Cl", "space_group": "C2/m", "property": "band gap", "method": {"name": "HSE06, without phonons or spin–orbit coupling, but for the values that name the coupling", "program": "dft", "known_error": "In our tests on 150 semiconductors to which it gave 1 to 4 eV, HSE06 missed the measured gap by 0.3 eV on average, and was up to about 1 eV too narrow in ionic ones."}, "notes": ["Coordinates of k are in the reciprocal axes of the conventional cell."], "values": {"band_gap_eV": 1.54, "gap_type": "direct", "valence_top_at": "zone-boundary point k = (1, 0, 0)", "conduction_bottom_at": "zone-boundary point k = (1, 0, 0)", "least_direct_gap_eV": 1.54, "band_gap_with_spin_orbit_eV": 1.51}, "structure": {"cell": {"a": 13.348, "b": 3.844, "c": 9.756, "beta": 92.65}, "sites": [["Cd", "2a", 0, 0, 0], ["Cd", "2c", 0, 0, 0.5], ["As", "4i", 0.2842, 0, 0.3242], ["Se", "4i", 0.1009, 0, 0.7484], ["Se", "4i", 0.3539, 0, 0.558], ["Cl", "4i", 0.385, 0, 0.9023]], "relaxed_in": "r²SCAN+rVV10", "starting_structure": "a guess, made by putting other elements into a structure that a learned potential had relaxed, and scaling its cell"}, "ground_state": {"method": "r²SCAN+rVV10", "program": "dft", "energy_above_hull_meV_per_atom": 51, "band_gap_eV": 1.13, "magnetic_order": "none"}, "notes_on_the_results": {"notes": ["The gap with spin–orbit coupling is HSE06's, less the 0.03 eV that the coupling takes from the gap in r²SCAN on this structure."]}, "run_times": {"this_property": ["HSE06 single point with band energies (10 atoms, 81 k-points, bands at 6 k-points): 55 s on 16 vCPUs (Intel Xeon).", "r²SCAN single point, 2 runs (10 atoms): 14 s (40 k-points) and 34 s (160 k-points) on 4 vCPUs (Intel Xeon).", "r²SCAN single point with band energies (10 atoms, 40 k-points, bands at 98 k-points): 13 s on 16 vCPUs (Intel Xeon).", "r²SCAN single point with band energies, 2 runs (10 atoms, 40 k-points): 10 s (bands at 35 k-points) and 18 s (bands at 10 k-points) on 4 vCPUs.", "r²SCAN+SOC single point with band energies (10 atoms, 40 k-points, with a search for the band edges over many further k-points): 23 s on 16 vCPUs (Intel Xeon).", "Together these used 29 vCPU-minutes.", "Of these, the runs added for a study of the band edges with spin–orbit coupling (methods run: r²SCAN, r²SCAN+SOC) used 15 vCPU-minutes.", "A calculation may also rest on runs that weren't added for it."]}}